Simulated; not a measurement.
{"material": "I-42d SiO₂(001) on Fm-3m PbS(100)", "family": "junctions of semiconductors and insulators", "design": {"substrate": "PbS", "film": "SiO2 I-42d", "fit": 1}, "method": "One abrupt interface between two stoichiometric slabs in vacuum, at 0 K, with the film strained to the substrate. Indices are on the axes of each space group's standard setting. Each crystal was relaxed beforehand in r²SCAN+rVV10 in VASP. The learned potential PET-MAD ranked its faces and endings, and with D3 chose the arrangement, and but for magnetic metals and some other magnets set the film's thinning and inner displacements and each slab's far face, which DFT holds as they are. r²SCAN+rVV10 in our DFT code (PAW, 480 eV, dipole correction) relaxed up to 6 Å on each side of the interface, and the same atoms of each slab alone, for up to three pairs of endings. The values are those of the pair with the highest work of separation less the cost of its two cuts, which is the potential's less what the bare slabs gain in DFT. That pair's bare film is then compared, by its shape, with a table, made once beforehand, of the substrates that this library's calculations relaxed for the same cut of its face. Here the most like of them lies clearly above the lowest in a cell that tiles this one, of those with no more paired anions. So the film is also started from that lowest slab, strained to fit, and relaxed and run in the same way as the search's. It ends 0.81 J/m² lower, so the work of separation, the film's bare levels and the dipole are that film's. The field that carries the film's band edges to the interface in the joined cell is still fitted with the search's own film. Band edges are those of the unstrained bulk crystals in HSE06, plus any spin–orbit shift, lined up by the atoms' potentials in each slab's middle, and followed to the interface along any field there. The spin–orbit shifts of PbS are HSE06's own, on that build. They're how far the whole zone's edges move, against the mean potential, when the coupling is turned on.", "check_against_measurements": {"summary": "The valence offsets were compared with published measurements on 103 pairs, whatever face was measured, and the conduction offsets on 40, many of them derived from measured gaps. They were 0.91 and 0.93 eV off (root mean square). Half of the valence offsets were within 0.38 eV, but 19 missed by over 1 eV, and the worst by 3.9 eV. Sorted afterwards, those with a face that is said to be made neutral by a partly filled plane, or with a warning of a field, did no better than predicting no change, and those with a gap of over 6 eV were about 1.2 eV off. The work and the dipole are unchecked. About a fifth of the library was added after this comparison: most of its magnets, ordered alloys and semimetals, every crystal of over 24 atoms, and those with Pr, Nd or a noble gas.", "properties": {"valence offset": {"bar": "missed, with a mean error in a change of 0.92 eV, against a bar of 0.35 and 1.76 for predicting no change", "least_change_taken_as_resolved": "0.95 eV"}, "conduction offset": {"bar": "missed, with a mean error in a change of 0.70 eV, against a bar of 0.35 and 1.42 for predicting no change", "least_change_taken_as_resolved": "0.95 eV"}}}, "known_limit": "Our DFT code often warns that a k-mesh, which is shifted off Γ, lacks the crystal's symmetry. For 107 bulk crystals with that warning, the HSE06 gaps were within 0.1 eV of VASP's. Its effect on the slabs is untested.", "warnings": ["Nothing tests how far the two crystals would react in time, or whether this interface could be grown. Other faces, endings or oxygen contents can give very different values."], "caution": "Some of these results are doubtful; see the notes after them.", "substrate": {"formula": "PbS", "space_group": "Fm-3m", "lattice_lengths_A": [5.944, 5.944, 5.944], "face": "(100)", "cells_in_the_ending": 1, "outer_planes_before_relaxing": "PbS, PbS at 3.0 Å", "on_the_relaxed_bare_face": "each element's outermost atom lies at a depth of 0.0 Å for Pb and 0.0 Å for S", "hse06_gap_eV": 0.3, "r2scan_rvv10_gap_without_spin_orbit_coupling_eV": 0.59, "spin_orbit_coupling_included": true, "bare_ionisation_energy_eV": 4.41, "bare_electron_affinity_eV": 4.1}, "film": {"formula": "SiO2", "space_group": "I-42d", "lattice_lengths_A": [4.886, 4.886, 7.298], "face": "(001)", "cells_in_the_ending": 1, "outer_planes_before_relaxing": "O, Si at 0.9 Å, O₂ at 1.8 Å, Si at 2.7 Å (the cut goes through a plane of O₂, and leaves it partly filled, with O)", "on_the_relaxed_bare_face": "each element's outermost atom lies at a depth of 0.0 Å for O and 1.1 Å for Si", "note": "The lattice lengths are the unstrained crystal's, and the bare levels the strained film's.", "hse06_gap_eV": 7.83, "r2scan_rvv10_gap_without_spin_orbit_coupling_eV": 6.53, "spin_orbit_coupling_included": false, "bare_ionisation_energy_eV": 9.76, "bare_electron_affinity_eV": 1.93}, "fit": "4 cells of SiO₂(001) on 5 of PbS(100), with [100] along [01-3], in 88.3 Å² and 200 atoms; the film is strained by −3.8% and −3.8% in the plane and +2.0% along its normal", "values": {"valence_offset_eV": -4.32, "conduction_offset_eV": 3.21, "work_of_separation_J_per_m2": 0.62, "shortest_distance_across_A": 2.09, "interface_dipole_eV": 1.03, "alignment": "straddling (type I), with the lower conduction edge in PbS and the higher valence edge in PbS"}, "standard_errors": {}, "definitions": {"valence_offset_eV": "The film's valence edge less the substrate's.", "conduction_offset_eV": "The film's conduction edge less the substrate's.", "work_of_separation_J_per_m2": "The energy to part the interface into two relaxed slabs, with the film still strained.", "shortest_distance_across_A": "The shortest distance between an atom of the substrate and one of the film.", "interface_dipole_eV": "How far joining raises the film's levels against the substrate's, from where a common vacuum level puts them."}, "search": ["the learned potential PET-MAD, with D3's dispersion, relaxed 32 placings, and has a work of separation of 1.44 J/m² for this one, against its own bare slabs", "PbS ends, before relaxing and in one cell of its face, in PbS, PbS at 3.0 Å", "SiO₂ ends, before relaxing and in one cell of its face, in O, Si at 0.9 Å, O₂ at 1.8 Å, Si at 2.7 Å (the cut goes through a plane of O₂, and leaves it partly filled, with O)"], "other_endings": [], "bonding": "shortest distance across 2.09 Å (Si–S, the film's atom first); contacts within 1.17 times their covalent radii and 0.7 Å of both atoms' shortest: Si–S 2.3 per nm² at 2.09–2.10 Å, O–Pb 4.5 per nm² at 2.34–2.43 Å", "structure": {"cell_A": [[4.203, 8.407, 0.0], [-8.407, 4.203, 0.0], [0.0, 0.0, 56.0]], "symbols": "Pb S Pb S Pb S Pb S Pb S Pb S Pb S Pb S Pb S Pb S Pb S Pb S Pb S Pb S Pb S Pb S Pb S Pb S Pb S Pb S Pb S Pb S Pb S Pb S Pb S Pb S Pb S Pb S Pb S Pb S Pb S Pb S Pb S Pb S Pb S Pb S Pb S Pb S Pb S Pb S O Si O O Si O O Si O O Si O O Si O O Si O O Si O O Si O O Si O O Si O O Si O O Si O O Si O O Si O O Si O O Si O O Si O O Si O O Si O O Si O O Si O O Si O O Si O O Si O O Si O O Si O O Si O O Si O O Si O O Si O O Si O O Si O O Si O O Si O O Si O O Si O O Si O O Si O O Si O O Si O", "substrate_atoms": 80, "positions_from_the_learned_potential_A": [[-2.1, 6.31, 7.3], [-4.2, 4.21, 7.35], [-4.2, 4.2, 10.12], [-2.1, 6.3, 10.08], [-2.1, 6.3, 13.23], [-4.2, 4.2, 13.23], [-4.2, 4.2, 16.2], [-2.1, 6.3, 16.2], [-2.1, 6.3, 19.18], [-4.2, 4.2, 19.18], [-4.2, 4.2, 22.15], [-2.1, 6.3, 22.15], [-2.14, 6.34, 25.03], [-4.23, 4.26, 25.2], [-4.21, 3.81, 28.51], [-1.96, 5.88, 29.21], [-2.1, 10.51, 7.3], [-4.2, 8.41, 7.35], [-4.2, 8.4, 10.12], [-2.1, 10.51, 10.08], [-2.1, 10.51, 13.23], [-4.2, 8.41, 13.23], [-4.2, 8.41, 16.2], [-2.1, 10.51, 16.2], [-2.1, 10.51, 19.18], [-4.2, 8.41, 19.18], [-4.2, 8.41, 22.15], [-2.1, 10.51, 22.15], [-2.13, 10.46, 25.13], [-4.2, 8.36, 24.98], [-4.24, 9.43, 29.57], [-2.26, 10.37, 27.87], [-6.3, 6.31, 7.3], [-8.4, 4.21, 7.35], [-4.2, 12.61, 10.12], [-6.3, 6.3, 10.08], [-6.3, 6.3, 13.23], [0.0, 0.0, 13.23], [0.0, 0.0, 16.2], [-6.3, 6.3, 16.2], [-6.3, 6.3, 19.18], [0.0, 0.0, 19.18], [0.0, 0.0, 22.15], [-6.3, 6.3, 22.15], [-6.24, 6.31, 25.0], [0.0, 0.03, 25.04], [0.03, 0.12, 28.07], [-6.2, 6.64, 29.05], [2.11, 6.31, 7.3], [0.01, 4.21, 7.35], [0.0, 4.2, 10.12], [2.11, 6.3, 10.08], [2.1, 6.3, 13.23], [0.0, 4.2, 13.23], [0.0, 4.2, 16.2], [2.1, 6.3, 16.2], [2.1, 6.3, 19.18], [0.0, 4.2, 19.18], [0.0, 4.2, 22.15], [2.1, 6.3, 22.15], [2.15, 6.31, 25.18], [-0.0, 4.24, 25.16], [0.17, 4.3, 28.13], [2.22, 6.36, 28.02], [-2.1, 2.1, 7.3], [0.01, 8.41, 7.35], [0.0, 8.4, 10.12], [-2.1, 2.1, 10.08], [-2.1, 2.1, 13.23], [0.0, 8.41, 13.23], [0.0, 8.41, 16.2], [-2.1, 2.1, 16.2], [-2.1, 2.1, 19.18], [0.0, 8.41, 19.18], [0.0, 8.41, 22.15], [-2.1, 2.1, 22.15], [-2.14, 2.11, 25.15], [-0.01, 8.38, 25.17], [0.02, 8.62, 28.4], [-2.1, 2.08, 27.92], [2.1, 6.92, 48.7], [2.14, 7.99, 47.64], [0.87, 8.63, 46.92], [1.33, 4.34, 46.83], [-6.1, 7.62, 45.94], [-0.76, 6.38, 45.19], [-4.92, 11.08, 44.84], [-4.94, 9.66, 44.08], [2.15, 5.34, 43.15], [0.58, 7.45, 43.16], [1.36, 6.4, 42.22], [2.41, 7.18, 41.29], [0.3, 5.61, 41.29], [2.41, 8.5, 40.36], [1.09, 8.49, 39.43], [1.62, 4.3, 39.43], [-6.0, 7.45, 38.5], [-0.74, 6.13, 37.56], [-4.96, 10.86, 37.57], [-4.95, 9.55, 36.63], [2.21, 5.44, 35.62], [0.41, 7.28, 35.52], [1.23, 6.22, 34.61], [1.83, 7.06, 33.36], [0.47, 5.02, 33.83], [2.32, 8.54, 32.99], [1.63, 9.23, 31.68], [-6.59, 7.45, 32.15], [-6.02, 6.32, 31.13], [-4.26, 11.7, 30.19], [-0.0, 2.72, 48.7], [0.04, 3.79, 47.64], [-1.23, 4.43, 46.92], [3.43, 8.54, 46.83], [-3.99, 11.82, 45.94], [-2.86, 2.18, 45.19], [-7.02, 6.87, 44.84], [-7.04, 5.45, 44.08], [0.05, 1.14, 43.15], [-1.52, 3.25, 43.16], [-0.75, 2.19, 42.22], [0.31, 2.98, 41.29], [-1.8, 1.41, 41.29], [0.3, 4.29, 40.36], [-1.01, 4.29, 39.43], [3.72, 8.5, 39.43], [-3.9, 11.65, 38.5], [-2.84, 1.93, 37.56], [-7.06, 6.66, 37.57], [-7.05, 5.34, 36.63], [0.13, 1.2, 35.6], [-1.53, 3.24, 35.71], [-0.94, 2.07, 34.78], [-0.39, 2.7, 33.39], [-2.11, 1.07, 34.29], [0.44, 3.89, 32.71], [-0.22, 4.44, 31.32], [3.89, 8.4, 32.69], [-3.51, 12.08, 31.56], [-6.59, 4.83, 31.39], [-2.11, 9.02, 48.7], [-2.06, 10.09, 47.64], [-3.33, 10.74, 46.92], [-2.88, 6.44, 46.83], [-1.89, 5.52, 45.94], [-4.97, 8.48, 45.19], [-0.72, 8.97, 44.84], [-0.74, 7.56, 44.08], [-2.05, 7.45, 43.15], [-3.62, 9.55, 43.16], [-2.85, 8.5, 42.22], [-1.79, 9.28, 41.29], [-3.91, 7.71, 41.29], [-1.8, 10.6, 40.36], [-3.11, 10.59, 39.43], [-2.58, 6.4, 39.43], [-1.8, 5.34, 38.5], [-4.94, 8.23, 37.56], [-0.75, 8.76, 37.57], [-0.75, 7.45, 36.63], [-2.14, 7.39, 35.81], [-3.66, 9.5, 35.65], [-2.83, 8.43, 34.8], [-1.69, 9.22, 33.97], [-3.7, 7.62, 33.69], [-1.67, 10.62, 33.2], [-2.79, 10.68, 32.02], [-2.1, 5.9, 32.32], [-1.76, 4.91, 31.08], [-0.13, 10.33, 30.02], [-4.21, 4.82, 48.7], [-4.17, 5.89, 47.64], [-5.44, 6.53, 46.92], [-0.78, 10.64, 46.83], [0.21, 9.72, 45.94], [-7.07, 4.28, 45.19], [-2.82, 4.77, 44.84], [-2.84, 3.35, 44.08], [-4.15, 3.24, 43.15], [-5.72, 5.35, 43.16], [-4.95, 4.29, 42.22], [-3.89, 5.08, 41.29], [-6.01, 3.51, 41.29], [-3.9, 6.4, 40.36], [-5.22, 6.39, 39.43], [-0.48, 10.61, 39.43], [0.3, 9.55, 38.5], [-7.04, 4.03, 37.56], [-2.86, 4.56, 37.57], [-2.85, 3.24, 36.63], [-4.17, 3.23, 35.73], [-5.67, 5.42, 35.81], [-5.0, 4.31, 34.88], [-4.05, 5.02, 33.8], [-6.18, 3.47, 34.16], [-3.59, 6.24, 32.87], [-4.44, 6.31, 31.49], [-4.39, 2.41, 32.63], [-3.46, 2.15, 31.34], [-2.63, 3.54, 31.11]], "relaxed_positions_A": [[-2.1, 6.31, 7.3], [-4.2, 4.21, 7.35], [-4.2, 4.2, 10.12], [-2.1, 6.3, 10.08], [-2.1, 6.3, 13.23], [-4.2, 4.2, 13.23], [-4.2, 4.2, 16.2], [-2.1, 6.3, 16.2], [-2.1, 6.3, 19.18], [-4.2, 4.2, 19.18], [-4.2, 4.2, 22.15], [-2.1, 6.3, 22.15], [-2.15, 6.34, 25.02], [-4.24, 4.24, 25.23], [-4.26, 3.8, 28.48], [-1.94, 5.9, 29.2], [-2.1, 10.51, 7.3], [-4.2, 8.41, 7.35], [-4.2, 8.4, 10.12], [-2.1, 10.51, 10.08], [-2.1, 10.51, 13.23], [-4.2, 8.41, 13.23], [-4.2, 8.41, 16.2], [-2.1, 10.51, 16.2], [-2.1, 10.51, 19.18], [-4.2, 8.41, 19.18], [-4.2, 8.41, 22.15], [-2.1, 10.51, 22.15], [-2.15, 10.45, 25.1], [-4.22, 8.36, 25.02], [-4.25, 9.44, 29.54], [-2.25, 10.38, 27.87], [-6.3, 6.31, 7.3], [-8.4, 4.21, 7.35], [-4.2, 12.61, 10.12], [-6.3, 6.3, 10.08], [-6.3, 6.3, 13.23], [0.0, 0.0, 13.23], [0.0, 0.0, 16.2], [-6.3, 6.3, 16.2], [-6.3, 6.3, 19.18], [0.0, 0.0, 19.18], [0.0, 0.0, 22.15], [-6.3, 6.3, 22.15], [-6.23, 6.3, 25.0], [-0.01, 0.02, 25.04], [-0.04, 0.07, 28.03], [-6.16, 6.69, 29.05], [2.11, 6.31, 7.3], [0.01, 4.21, 7.35], [0.0, 4.2, 10.12], [2.11, 6.3, 10.08], [2.1, 6.3, 13.23], [0.0, 4.2, 13.23], [0.0, 4.2, 16.2], [2.1, 6.3, 16.2], [2.1, 6.3, 19.18], [0.0, 4.2, 19.18], [0.0, 4.2, 22.15], [2.1, 6.3, 22.15], [2.14, 6.3, 25.14], [-0.01, 4.24, 25.18], [0.14, 4.28, 28.07], [2.22, 6.39, 28.01], [-2.1, 2.1, 7.3], [0.01, 8.41, 7.35], [0.0, 8.4, 10.12], [-2.1, 2.1, 10.08], [-2.1, 2.1, 13.23], [0.0, 8.41, 13.23], [0.0, 8.41, 16.2], [-2.1, 2.1, 16.2], [-2.1, 2.1, 19.18], [0.0, 8.41, 19.18], [0.0, 8.41, 22.15], [-2.1, 2.1, 22.15], [-2.15, 2.1, 25.12], [-0.02, 8.39, 25.19], [0.01, 8.65, 28.38], [-2.1, 2.1, 27.93], [2.11, 6.92, 48.68], [2.15, 8.0, 47.62], [0.88, 8.64, 46.9], [1.34, 4.34, 46.81], [-6.08, 7.62, 45.91], [-0.75, 6.38, 45.16], [-4.91, 11.08, 44.82], [-4.93, 9.66, 44.05], [2.16, 5.35, 43.13], [0.59, 7.45, 43.14], [1.37, 6.4, 42.2], [2.42, 7.18, 41.26], [0.31, 5.61, 41.26], [2.42, 8.5, 40.33], [1.1, 8.49, 39.4], [1.63, 4.31, 39.4], [-5.99, 7.45, 38.47], [-0.73, 6.13, 37.54], [-4.95, 10.87, 37.54], [-4.94, 9.55, 36.61], [2.23, 5.45, 35.59], [0.43, 7.28, 35.51], [1.22, 6.21, 34.59], [1.77, 7.05, 33.31], [0.46, 4.99, 33.85], [2.33, 8.52, 32.96], [1.68, 9.25, 31.66], [-6.57, 7.46, 32.15], [-6.02, 6.32, 31.11], [-4.27, 11.69, 30.19], [0.01, 2.72, 48.68], [0.05, 3.79, 47.62], [-1.22, 4.44, 46.9], [3.44, 8.55, 46.81], [-3.98, 11.83, 45.91], [-2.85, 2.18, 45.16], [-7.01, 6.88, 44.82], [-7.03, 5.46, 44.05], [0.06, 1.14, 43.13], [-1.51, 3.25, 43.14], [-0.74, 2.2, 42.2], [0.32, 2.98, 41.26], [-1.79, 1.41, 41.26], [0.32, 4.3, 40.33], [-1.0, 4.29, 39.4], [3.74, 8.51, 39.4], [-3.89, 11.65, 38.47], [-2.83, 1.93, 37.54], [-7.05, 6.67, 37.54], [-7.04, 5.35, 36.61], [0.13, 1.2, 35.59], [-1.53, 3.24, 35.67], [-0.94, 2.06, 34.74], [-0.38, 2.67, 33.36], [-2.1, 1.04, 34.28], [0.45, 3.88, 32.69], [-0.2, 4.46, 31.32], [3.9, 8.33, 32.71], [-3.5, 12.07, 31.54], [-6.62, 4.85, 31.39], [-2.1, 9.03, 48.68], [-2.05, 10.1, 47.62], [-3.32, 10.74, 46.9], [-2.87, 6.45, 46.81], [-1.88, 5.52, 45.91], [-4.95, 8.49, 45.16], [-0.71, 8.98, 44.82], [-0.72, 7.56, 44.05], [-2.04, 7.45, 43.13], [-3.61, 9.55, 43.14], [-2.84, 8.5, 42.2], [-1.78, 9.29, 41.26], [-3.9, 7.72, 41.26], [-1.79, 10.6, 40.33], [-3.1, 10.6, 39.4], [-2.57, 6.41, 39.4], [-1.79, 5.35, 38.47], [-4.93, 8.23, 37.54], [-0.74, 8.77, 37.54], [-0.74, 7.45, 36.61], [-2.13, 7.4, 35.79], [-3.64, 9.51, 35.64], [-2.82, 8.43, 34.78], [-1.68, 9.23, 33.96], [-3.7, 7.63, 33.68], [-1.63, 10.63, 33.17], [-2.74, 10.69, 32.0], [-2.08, 5.93, 32.31], [-1.74, 4.94, 31.06], [-0.12, 10.34, 30.04], [-4.2, 4.82, 48.68], [-4.15, 5.89, 47.62], [-5.43, 6.54, 46.9], [-0.76, 10.65, 46.81], [0.22, 9.73, 45.91], [-7.06, 4.28, 45.16], [-2.81, 4.77, 44.82], [-2.83, 3.36, 44.05], [-4.14, 3.25, 43.13], [-5.71, 5.35, 43.14], [-4.94, 4.3, 42.2], [-3.88, 5.08, 41.26], [-6.0, 3.51, 41.26], [-3.89, 6.4, 40.33], [-5.2, 6.39, 39.4], [-0.47, 10.61, 39.4], [0.32, 9.55, 38.47], [-7.03, 4.03, 37.54], [-2.84, 4.56, 37.54], [-2.84, 3.25, 36.61], [-4.17, 3.23, 35.73], [-5.65, 5.43, 35.79], [-4.98, 4.32, 34.86], [-3.98, 5.04, 33.83], [-6.15, 3.49, 34.13], [-3.57, 6.24, 32.86], [-4.45, 6.27, 31.51], [-4.34, 2.41, 32.64], [-3.43, 2.17, 31.33], [-2.61, 3.57, 31.13]], "largest_force_eV_per_A": 0.051}, "notes_on_the_results": {"warnings": ["Spin–orbit coupling may close or invert PbS's gap, so its edges may be out by a few tenths of an eV.", "SiO₂'s bare levels, and so the dipole, are those of its partly filled plane, and may be far from a real surface's. So may the line-up, where the crystals hardly bond.", "The joined cell has rearranged, moving an atom of Pb in PbS by 1.8 Å and an atom of O in SiO₂ by 2.3 Å, and another search could end elsewhere.", "Alone, the slab of SiO₂ has rearranged, moving an atom of O by 2.4 Å. Its bare levels are that slab's, and the work is measured against it.", "The joined cell is the search's own, and wasn't started again from the lower bare film, so it may not be the lowest. A lower one would have a higher work, and could have another line-up and dipole.", "The comparison with measurements had each search's own bare slabs and joined cell, so it doesn't test a work that is found this way.", "The comparison with measurements had no search of the whole zone, and took every spin–orbit shift from r²SCAN, so it doesn't test how the edges of PbS are found here."]}, "run_times": ["structure search with the learned potential PET-MAD and D3 (200 atoms): 546 s on 16 vCPUs (Intel Xeon).", "r²SCAN+rVV10 potentials and edges of a bulk crystal in our DFT code, 2 runs (2 to 6 atoms): 5 to 6 s each on 16 vCPUs (AMD EPYC).", "HSE06 band edges of a bulk crystal in our DFT code, 2 runs (2 to 6 atoms): 8 s each on 16 vCPUs (AMD EPYC).", "r²SCAN+rVV10 relaxation of a slab in our DFT code, 3 runs (80 to 200 atoms): 32 to 772 s each on 16 vCPUs (AMD EPYC, Intel Xeon).", "r²SCAN+rVV10 single point of a slab in our DFT code, 3 runs (80 to 200 atoms): 16 to 194 s each on 16 vCPUs (AMD EPYC, Intel Xeon).", "r²SCAN+rVV10 relaxation of the film that starts from the table's slab in our DFT code (120 atoms): 118 s on 16 vCPUs (Intel Xeon).", "r²SCAN+rVV10 single point of the film that starts from the table's slab in our DFT code (120 atoms): 40 s on 16 vCPUs (Intel Xeon).", "HSE06 band edges of PbS, at listed points and over the zone, in our DFT code (2 atoms): 9 s on 16 vCPUs (AMD EPYC).", "HSE06 band edges of PbS over the zone, without and with spin–orbit coupling, each started from r²SCAN, in our DFT code (2 atoms): 54 s on 16 vCPUs (Intel Xeon).", "HSE06 band edges of SiO₂, at listed points and over the zone, in our DFT code (6 atoms): 9 s on 16 vCPUs (AMD EPYC)."]}